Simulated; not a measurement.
{"formula": "AlTi2V2S8", "space_group": "Imm2", "property": "orbital make-up of the electronic states", "method": {"name": "r²SCAN, with Löwdin's projections of the states", "program": "our DFT code", "known_error": "In our tests on 61 crystals, our DFT code and VASP agreed within 0.05 eV on a centre and 1 point on a share nine times in ten, but another choice of orbitals often changes a share by 10 to 60% of itself, and typically moves a centre by 0.1 eV, or by 0.3 for an early metal's d and 0.7 for a metal's p."}, "notes": ["Our DFT code projects the states on free atoms' orbitals, made orthogonal by Löwdin's method, and our own script averages over energy, so counts and shares are approximate.", "A shell's centre is the mean energy of the middle 80% of its filled states, over all its element's atoms, and its marks are the means around their 10% and 90% points. Its count includes its share of the bonds, so a formally empty shell has one too.", "Energies are from the valence-band top, and states are counted down to −17 eV. A shell may have gaps between its marks, so its centre is a mean and needn't be a level. Weight in a distant band can pull a mark far out, and the centre too.", "The shares of the highest filled and the lowest empty state are means over any states that are degenerate with them. Those within 0.3 eV can differ, since a flatter band nearby can outweigh that state.", "The rest of the states lies in shells that aren't named, such as most elements' outer s, or in no orbital, as between the atoms. Most metals' empty p shells aren't projected on, so their neighbours' counts and shares take in part of that weight.", "The remaining notes are on the crystal's structure and ground state.", "r²SCAN can choose the wrong magnetic order, or give one to a crystal that really has none."], "caution": "The crystal's structure or ground state is in some doubt; see the notes after the results.", "values": {"filled_shells": {"Al 3p": {"electrons_per_atom": 1.6, "centre_eV": null, "lower_mark_eV": null, "upper_mark_eV": -2.8}, "Ti 3d": {"electrons_per_atom": 2.6, "centre_eV": -3.26, "lower_mark_eV": null, "upper_mark_eV": -0.8}, "V 3d": {"electrons_per_atom": 3.7, "centre_eV": -2.01, "lower_mark_eV": -5.5, "upper_mark_eV": -0.3}, "S 3p": {"electrons_per_atom": 4.6, "centre_eV": -3.44, "lower_mark_eV": -5.3, "upper_mark_eV": -1.8}}, "shares_within_0.3_eV_of_the_valence_band_top_percent": {"V 3d": 56, "Ti 3d": 23, "S 3p": 18, "the rest": 3}, "shares_within_0.3_eV_of_the_conduction_band_bottom_percent": {"Ti 3d": 74, "S 3p": 10, "V 3d": 9, "Al 3p": 1, "the rest": 6}, "shares_of_the_highest_filled_state_percent": {"V 3d": 53, "Ti 3d": 23, "S 3p": 22, "the rest": 2}, "shares_of_the_lowest_empty_state_percent": {"Ti 3d": 74, "V 3d": 9, "S 3p": 8, "Al 3p": 1, "the rest": 8}}, "structure": {"cell": {"a": 6.974, "b": 7.026, "c": 9.964}, "sites": [["Al", "2a", 0, 0, 0], ["Ti", "4d", 0, 0.2284, 0.3862], ["V", "4c", 0.2193, 0, 0.6069], ["S", "4c", 0.2437, 0, 0.3674], ["S", "4c", 0.2578, 0, 0.8594], ["S", "4d", 0, 0.2557, 0.6175], ["S", "4d", 0, 0.271, 0.1255]], "relaxed_in": "r²SCAN", "starting_structure": "a guess, made by putting other elements into another crystal's structure, and relaxing or resizing it with learned potentials"}, "ground_state": {"method": "r²SCAN", "program": "our DFT code", "energy_above_hull_meV_per_atom": 0, "magnetic_order": "antiferromagnetic"}, "notes_on_the_results": {"notes": ["Part of Al 3p lies far down, among the s bands, which pull its lower mark down to −13.6 eV, and can pull its centre too, which comes out at −7.79 eV, so neither is given as a value.", "Part of Ti 3d lies far down, among the s bands, which pull its lower mark down to −8.0 eV, so that isn't given as a value.", "The remaining notes are on the crystal's structure and ground state.", "Calculated moments can open a gap as narrow as this crystal's in one that is really a metal, as r²SCAN's do in TaSe₂, though a real gap may also be wider."]}, "run_times": {"this_property": ["Our DFT code, r²SCAN single point with density of states (26 atoms, 60 k-points, 384-point k-mesh for the density of states, spin-polarised): 3.0 min on 16 vCPUs (AMD EPYC)."]}}